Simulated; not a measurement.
{"series": "Interstitials diffusing along the coincidence interface of Al3Sc(111) with N-terminated WC-type TaN(0001)", "what_changes": "the moving element", "about": "These values are gathered from the members' own records, and the series may have further members that aren't given here. A pair of members is compared in the methods that have both. The methods disagree on it if two put it in opposite orders, each by more than any stated margin, and it's otherwise too close to tell if one is within that margin. Signs are counted likewise. A percentage is null where the mean size is within the margin. Agreement between methods doesn't show that they're right.", "quantities": [{"quantity": "migration barrier in the easiest direction, in eV", "methods_and_checks": ["r²SCAN forms and saddles in the DFT code, from a learned potential's search, with the other methods as single points on those structures, scaled to their own lattices. They're at 0 K, with one defect in a small periodic cell. Each migration barrier counts from the lowest state in its own cell, so an interface that binds the mover can have a higher one than the crystal and still carry more. A migration barrier leaves out the cost of forming the defect. Antisites weren't sought beside a guest, while one of the host's own defects stands for any small group that was found with that atom less or more. Guests weren't tried inside the liner or cap. This sort missed its lab check, of activation energies along wires' interfaces. Differences between liners or caps were off by 0.39 eV, or 128% of their measured size. Real liners and caps are often amorphous, and ours are crystals."], "members": [{"member": "C as an interstitial", "r²SCAN": 1.25, "PBEsol": 1.33, "RPBE": 1.16}, {"member": "N as an interstitial", "r²SCAN": 0.56, "PBEsol": 0.53, "RPBE": 0.51}, {"member": "O as an interstitial", "r²SCAN": 1.34, "PBEsol": 1.07, "RPBE": 1.13}, {"member": "the Al interstitial", "r²SCAN": 0.18, "PBEsol": 0.14, "RPBE": 0.15}, {"member": "the Sc interstitial", "note": "At the interface its lowest form is Sc on Al and what that has displaced, which in r²SCAN is 1.66 eV under the lowest listed one with no antisite. In the perfect crystal its lowest form is Sc on Al and what that has displaced, which in r²SCAN is 0.26 eV under the lowest listed one with no antisite. For the Sc interstitial, at the interface: its lowest form has an atom on another element's site, and might come apart. For the Sc interstitial, at the interface: its route along [10-1] passes a form with an atom on another element's site, and such routes weren't sought systematically. For the Sc interstitial, at the interface: it probably lies lower just beyond the searched zone, so it may not stay at the interface.", "r²SCAN": 2.75, "PBEsol": 2.62, "RPBE": 2.51}], "agreement": {"margin": 0.05, "all methods": {"on_each_member's_sign": {"agree": 5, "disagree": 0}, "on_each_pair's_order": {"agree": 9, "disagree": 1}}, "PBEsol against r²SCAN": {"on_each_member's_sign": {"agree": 5, "disagree": 0}, "on_each_pair's_order": {"agree": 9, "disagree": 1}, "mean_difference": -0.078, "mean_absolute_difference_as_percent_of_the_mean_size": 9.0, "mean_absolute_difference_in_changes_between_members_as_percent_of_their_mean_size": 13.5}, "RPBE against r²SCAN": {"on_each_member's_sign": {"agree": 5, "disagree": 0}, "on_each_pair's_order": {"agree": 9, "disagree": 0, "too_close_to_tell": 1}, "mean_difference": -0.124, "mean_absolute_difference_as_percent_of_the_mean_size": 10.2, "mean_absolute_difference_in_changes_between_members_as_percent_of_their_mean_size": 9.8}}}, {"quantity": "segregation energy of the lowest state, in eV (negative where it's bound)", "methods_and_checks": ["r²SCAN forms and saddles in the DFT code, from a learned potential's search, with the other methods as single points on those structures, scaled to their own lattices. They're at 0 K, with one defect in a small periodic cell. Each migration barrier counts from the lowest state in its own cell, so an interface that binds the mover can have a higher one than the crystal and still carry more. A migration barrier leaves out the cost of forming the defect. Antisites weren't sought beside a guest, while one of the host's own defects stands for any small group that was found with that atom less or more. Guests weren't tried inside the liner or cap. This sort missed its lab check, of activation energies along wires' interfaces. Differences between liners or caps were off by 0.39 eV, or 128% of their measured size. Real liners and caps are often amorphous, and ours are crystals."], "members": [{"member": "C as an interstitial", "r²SCAN": -0.1, "PBEsol": -0.08, "RPBE": -0.08}, {"member": "N as an interstitial", "r²SCAN": -0.34, "PBEsol": -0.08, "RPBE": -0.28}, {"member": "O as an interstitial", "r²SCAN": -1.2, "PBEsol": -1.04, "RPBE": -0.98}, {"member": "the Al interstitial", "r²SCAN": -0.62, "PBEsol": -0.57, "RPBE": -0.57}, {"member": "the Sc interstitial", "note": "At the interface its lowest form is Sc on Al and what that has displaced, which in r²SCAN is 1.66 eV under the lowest listed one with no antisite. In the perfect crystal its lowest form is Sc on Al and what that has displaced, which in r²SCAN is 0.26 eV under the lowest listed one with no antisite. For the Sc interstitial, at the interface: its lowest form has an atom on another element's site, and might come apart. For the Sc interstitial, at the interface: its route along [10-1] passes a form with an atom on another element's site, and such routes weren't sought systematically. For the Sc interstitial, at the interface: it probably lies lower just beyond the searched zone, so it may not stay at the interface. For the Sc interstitial, in the perfect crystal: its lowest form has an atom on another element's site, and might come apart. For the Sc interstitial, in the perfect crystal: its route in any direction passes a form with an atom on another element's site, and such routes weren't sought systematically.", "r²SCAN": -2.06, "PBEsol": -1.94, "RPBE": -1.88}], "agreement": {"margin": 0.05, "all methods": {"on_each_member's_sign": {"agree": 5, "disagree": 0}, "on_each_pair's_order": {"agree": 9, "disagree": 0, "too_close_to_tell": 1}}, "PBEsol against r²SCAN": {"on_each_member's_sign": {"agree": 5, "disagree": 0}, "on_each_pair's_order": {"agree": 9, "disagree": 0, "too_close_to_tell": 1}, "mean_difference": 0.122, "mean_absolute_difference_as_percent_of_the_mean_size": 14.1, "mean_absolute_difference_in_changes_between_members_as_percent_of_their_mean_size": 12.3}, "RPBE against r²SCAN": {"on_each_member's_sign": {"agree": 5, "disagree": 0}, "on_each_pair's_order": {"agree": 10, "disagree": 0}, "mean_difference": 0.106, "mean_absolute_difference_as_percent_of_the_mean_size": 12.3, "mean_absolute_difference_in_changes_between_members_as_percent_of_their_mean_size": 11.1}}}, {"quantity": "migration barrier in the easiest direction less the perfect crystal's, in eV", "methods_and_checks": ["r²SCAN forms and saddles in the DFT code, from a learned potential's search, with the other methods as single points on those structures, scaled to their own lattices. They're at 0 K, with one defect in a small periodic cell. Each migration barrier counts from the lowest state in its own cell, so an interface that binds the mover can have a higher one than the crystal and still carry more. A migration barrier leaves out the cost of forming the defect. Antisites weren't sought beside a guest, while one of the host's own defects stands for any small group that was found with that atom less or more. Guests weren't tried inside the liner or cap. This sort missed its lab check, of activation energies along wires' interfaces. Differences between liners or caps were off by 0.39 eV, or 128% of their measured size. Real liners and caps are often amorphous, and ours are crystals."], "members": [{"member": "C as an interstitial", "r²SCAN": -0.73, "PBEsol": -0.58, "RPBE": -0.59}, {"member": "N as an interstitial", "r²SCAN": -0.5, "PBEsol": -0.57, "RPBE": -0.39}, {"member": "O as an interstitial", "r²SCAN": 0.75, "PBEsol": 0.64, "RPBE": 0.61}, {"member": "the Al interstitial", "r²SCAN": 0.1, "PBEsol": 0.1, "RPBE": 0.09}, {"member": "the Sc interstitial", "note": "At the interface its lowest form is Sc on Al and what that has displaced, which in r²SCAN is 1.66 eV under the lowest listed one with no antisite. In the perfect crystal its lowest form is Sc on Al and what that has displaced, which in r²SCAN is 0.26 eV under the lowest listed one with no antisite. For the Sc interstitial, at the interface: its lowest form has an atom on another element's site, and might come apart. For the Sc interstitial, at the interface: its route along [10-1] passes a form with an atom on another element's site, and such routes weren't sought systematically. For the Sc interstitial, at the interface: it probably lies lower just beyond the searched zone, so it may not stay at the interface. For the Sc interstitial, in the perfect crystal: its lowest form has an atom on another element's site, and might come apart. For the Sc interstitial, in the perfect crystal: its route in any direction passes a form with an atom on another element's site, and such routes weren't sought systematically.", "r²SCAN": 1.95, "PBEsol": 1.8, "RPBE": 1.73}], "agreement": {"margin": 0.05, "all methods": {"on_each_member's_sign": {"agree": 5, "disagree": 0}, "on_each_pair's_order": {"agree": 9, "disagree": 0, "too_close_to_tell": 1}}, "PBEsol against r²SCAN": {"on_each_member's_sign": {"agree": 5, "disagree": 0}, "on_each_pair's_order": {"agree": 9, "disagree": 0, "too_close_to_tell": 1}, "mean_difference": -0.036, "mean_absolute_difference_as_percent_of_the_mean_size": 11.9, "mean_absolute_difference_in_changes_between_members_as_percent_of_their_mean_size": 10.7}, "RPBE against r²SCAN": {"on_each_member's_sign": {"agree": 5, "disagree": 0}, "on_each_pair's_order": {"agree": 10, "disagree": 0}, "mean_difference": -0.024, "mean_absolute_difference_as_percent_of_the_mean_size": 15.4, "mean_absolute_difference_in_changes_between_members_as_percent_of_their_mean_size": 14.7}}}, {"quantity": "activation energy of that mover's dilute flux in the easiest direction less the perfect crystal's, in eV (with the segregation energy counted)", "methods_and_checks": ["r²SCAN forms and saddles in the DFT code, from a learned potential's search, with the other methods as single points on those structures, scaled to their own lattices. They're at 0 K, with one defect in a small periodic cell. Each migration barrier counts from the lowest state in its own cell, so an interface that binds the mover can have a higher one than the crystal and still carry more. A migration barrier leaves out the cost of forming the defect. Antisites weren't sought beside a guest, while one of the host's own defects stands for any small group that was found with that atom less or more. Guests weren't tried inside the liner or cap. This sort missed its lab check, of activation energies along wires' interfaces. Differences between liners or caps were off by 0.39 eV, or 128% of their measured size. Real liners and caps are often amorphous, and ours are crystals."], "members": [{"member": "C as an interstitial", "r²SCAN": -0.83, "PBEsol": -0.65, "RPBE": -0.68}, {"member": "N as an interstitial", "r²SCAN": -0.84, "PBEsol": -0.65, "RPBE": -0.68}, {"member": "O as an interstitial", "r²SCAN": -0.44, "PBEsol": -0.4, "RPBE": -0.37}, {"member": "the Al interstitial", "r²SCAN": -0.52, "PBEsol": -0.47, "RPBE": -0.48}, {"member": "the Sc interstitial", "note": "At the interface its lowest form is Sc on Al and what that has displaced, which in r²SCAN is 1.66 eV under the lowest listed one with no antisite. In the perfect crystal its lowest form is Sc on Al and what that has displaced, which in r²SCAN is 0.26 eV under the lowest listed one with no antisite. For the Sc interstitial, at the interface: its lowest form has an atom on another element's site, and might come apart. For the Sc interstitial, at the interface: its route along [10-1] passes a form with an atom on another element's site, and such routes weren't sought systematically. For the Sc interstitial, at the interface: it probably lies lower just beyond the searched zone, so it may not stay at the interface. For the Sc interstitial, in the perfect crystal: its lowest form has an atom on another element's site, and might come apart. For the Sc interstitial, in the perfect crystal: its route in any direction passes a form with an atom on another element's site, and such routes weren't sought systematically.", "r²SCAN": -0.1, "PBEsol": -0.14, "RPBE": -0.15}], "agreement": {"margin": 0.05, "all methods": {"on_each_member's_sign": {"agree": 5, "disagree": 0}, "on_each_pair's_order": {"agree": 9, "disagree": 0, "too_close_to_tell": 1}}, "PBEsol against r²SCAN": {"on_each_member's_sign": {"agree": 5, "disagree": 0}, "on_each_pair's_order": {"agree": 9, "disagree": 0, "too_close_to_tell": 1}, "mean_difference": 0.084, "mean_absolute_difference_as_percent_of_the_mean_size": 18.3, "mean_absolute_difference_in_changes_between_members_as_percent_of_their_mean_size": 32.1}, "RPBE against r²SCAN": {"on_each_member's_sign": {"agree": 5, "disagree": 0}, "on_each_pair's_order": {"agree": 9, "disagree": 0, "too_close_to_tell": 1}, "mean_difference": 0.074, "mean_absolute_difference_as_percent_of_the_mean_size": 17.2, "mean_absolute_difference_in_changes_between_members_as_percent_of_their_mean_size": 28.3}}}]}